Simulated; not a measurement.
{"formula": "LaPd6Si6", "space_group": "Ibam", "property": "orbital make-up of the electronic states", "method": {"name": "r²SCAN, with Löwdin's projections of the states", "program": "our DFT code", "known_error": "In our tests on 61 crystals, our DFT code and VASP agreed within 0.05 eV on a centre and 1 point on a share nine times in ten, but another choice of orbitals often changes a share by 10 to 60% of itself, and typically moves a centre by 0.1 eV, or by 0.3 for an early metal's d and 0.7 for a metal's p."}, "notes": ["Our DFT code projects the states on free atoms' orbitals, made orthogonal by Löwdin's method, and our own script averages over energy, so counts and shares are approximate.", "A shell's centre is the mean energy of the middle 80% of its filled states, over all its element's atoms, and its marks are the means around their 10% and 90% points. Its count includes its share of the bonds, so a formally empty shell has one too.", "Energies are from the Fermi level, and states are counted down to −12 eV, or −17 for La 5d and Si 3p. A shell may have gaps between its marks, so its centre is a mean and needn't be a level. Weight in a distant band can pull a mark far out, and the centre too.", "Densities of states are of both spins, and are converged to about 5%, except beside narrow peaks and in dips. Those at the Fermi level are averaged over about 0.1 eV, so beside a steep edge they take in its tail.", "The rest of the states lies in shells that aren't named, such as most elements' outer s, or in no orbital, as between the atoms. Most metals' empty p shells aren't projected on, so their neighbours' counts and shares take in part of that weight.", "The d shell of La is wide enough to take in part of the neighbours' states, so its weight in the filled states and at the Fermi level can be too high.", "The f shell of La is empty in the free atom, so its count is mixed in from other states, and its weight in the filled states and at the Fermi level depends much on the projection."], "values": {"filled_shells": {"La 5d": {"electrons_per_atom": 2.1, "centre_eV": -2.93, "lower_mark_eV": -7.8, "upper_mark_eV": -0.4}, "La 4f": {"electrons_per_atom": 0.2, "centre_eV": -2.4, "lower_mark_eV": -5.8, "upper_mark_eV": -0.4}, "Pd 4d": {"electrons_per_atom": 9.2, "centre_eV": -4.08, "lower_mark_eV": -6.1, "upper_mark_eV": -2.0}, "Si 3p": {"electrons_per_atom": 2.8, "centre_eV": -4.42, "lower_mark_eV": -8.6, "upper_mark_eV": -0.9}}, "states_at_the_fermi_level_per_eV_per_atom": 0.25, "mean_states_per_eV_per_atom_in_ranges_from_the_fermi_level": {"−1.5 to 0 eV": 0.42, "−0.3 to 0 eV": 0.29, "0 to 0.3 eV": 0.17, "0 to 1.5 eV": 0.27}, "shares_at_the_fermi_level_percent": {"Si 3p": 38, "Pd 4d": 30, "La 5d": 13, "La 4f": 2, "the rest": 17}, "states_at_the_fermi_level_per_eV_per_atom_of_its_element": {"La 5d": 0.42, "La 4f": 0.054, "Pd 4d": 0.16, "Si 3p": 0.2}}, "structure": {"cell": {"a": 8.144, "b": 8.293, "c": 12.053}, "sites": [["La", "4a", 0, 0, 0.25], ["Pd", "8j", 0.1785, 0.032, 0], ["Pd", "16k", 0.1367, 0.3598, 0.3214], ["Si", "8j", 0.0599, 0.7666, 0], ["Si", "16k", 0.165, 0.3408, 0.1174]], "relaxed_in": "r²SCAN", "starting_structure": "a guess, made by putting other elements into another crystal's structure, and relaxing or resizing it with learned potentials"}, "ground_state": {"method": "r²SCAN", "program": "our DFT code", "energy_above_hull_meV_per_atom": 0, "magnetic_order": "none"}, "notes_on_the_results": {"notes": ["Within 1.5 eV of the Fermi level the density of states, per eV and atom and averaged over about 0.1 eV, is highest (0.60) at −1.35 eV. Within 1.5 eV of the Fermi level it is lowest (0.15) at +0.25 eV."]}, "run_times": {"this_property": ["Our DFT code, r²SCAN single point with density of states (26 atoms, 6×6×6 k-mesh, 11×11×11 k-mesh for the density of states): 91 s on 16 vCPUs (AMD EPYC)."]}}